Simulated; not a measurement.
{"formula": "Ti6BTe2", "space_group": "P-62m", "property": "Bader charges", "method": {"name": "r²SCAN, with Bader's analysis of the density", "program": "our DFT code", "known_error": "In our tests on over 100 crystals, our DFT code's and VASP's mean charges of an element differed by 0.01 e in the median, and by about 0.3 e at most, in perchlorates, where our DFT code's match a calculation with all the electrons."}, "notes": ["A Bader charge is not an oxidation state: in a salt it's usually smaller, and in an alloy it also counts how the atoms share the space.", "Our own script averages the atoms' charges, and gives any maximum of the density on a bond between two like atoms of a non-metal or metalloid to those atoms.", "Electrons between the atoms, as in an electride, count as an atom's unless the density has a maximum there.", "The values leave out spin–orbit coupling."], "caution": "The crystal's structure or ground state is in some doubt; see the notes after the results.", "structure": {"cell": {"a": 6.983, "c": 3.542}, "sites": [["Ti", "3f", 0.3763, 0, 0], ["Ti", "3g", 0.776, 0, 0.5], ["B", "1a", 0, 0, 0], ["Te", "2d", "1/3", "2/3", 0.5]], "relaxed_in": "r²SCAN", "starting_structure": "a guess, made by putting other elements into another crystal's structure, and relaxing or resizing it with learned potentials"}, "values": {"mean_charges_e": {"Ti": 0.93, "B": -2.18, "Te": -1.71}, "mean_basin_volumes_Å3": {"Ti": 12.5, "B": 16.6, "Te": 28.9}}, "ground_state": {"method": "r²SCAN", "program": "our DFT code", "energy_above_hull_meV_per_atom": 32, "magnetic_order": "ferromagnetic", "kind_of_order_is_decided_in_this_method": false}, "notes_on_the_results": {"notes": ["The remaining notes are on the crystal's structure and ground state.", "The magnetic order is undecided, since the lowest states are too close to rank with confidence. DFT often gives a metal weak moments that the real one lacks, so this one's may not be real."]}, "run_times": {"this_property": ["Our DFT code, r²SCAN single point with Bader charges (9 atoms, 686 k-points, spin-polarised): 1.7 min on 4 vCPUs (AMD EPYC)."]}}